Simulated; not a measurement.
{"formula": "La5CoSn2", "space_group": "Pbam", "property": "magnetic ground state among collinear orders", "method": {"name": "r²SCAN", "program": "dft", "known_error": "On metals of V to Ni other than oxides and halides in our tests, it told rightly whether a magnet has a net moment or is an antiferromagnet in 82 of 96, made strong magnets' net moments 14% too large on average, and gave moments to 13 of 22 that have no magnetic order. Its competing phases and elements may have used any of our builds. Put on one zero, their energies agreed within 0.13 meV per atom in nine of ten, but about one magnetic run in fifty ended in another state."}, "notes": ["The moments are spins alone, and a site's is that within a sphere whose radius is about 0.4 of its atom's shortest bond.", "A label such as La2 counts that element's sites, in the structure's order.", "The values with spin–orbit coupling rest on a further run, with no atom moved and the spins started along c. All the others leave it out.", "Plain r²SCAN's moments in the antiferromagnetic metals that we tested were about right where the measured ones are large, but 1 to 2 μB too high where those are about 2 μB or less. Plain r²SCAN also gives moments, small or large, to many metals that have no magnetic order."], "caution": "Some of these results are doubtful; see the notes after them.", "values": {"magnetic_order": "antiferromagnetic", "kind_of_order_is_decided_in_this_method": true, "net_moment_μB_per_formula_unit": 0.0, "site_moments_μB": {"La2": [0.06, -0.06], "La3": [0.08, -0.08], "Co": [0.58, -0.58]}, "with_spin_orbit": {"sizes_of_spin_moments_μB": {"Co": 0.58}}, "without_it_on_the_same_k_points": {"sizes_of_spin_moments_μB": {"Co": 0.59}}, "list_of_orders": [{"order": "the ground state's order (spins opposed in none of the Co–Co pairs at 4.84 Å and half at 7.52 Å)", "energy_meV_per_magnetic_atom": -10.5}, {"order": "parallel spins on Co (0.4 μB on Co)", "energy_meV_per_magnetic_atom": 0}, {"order": "spins opposed in none of the Co–Co pairs at 4.84 Å and all at 7.52 Å (0.4 μB on Co)", "energy_meV_per_magnetic_atom": 1.9}, {"order": "spins opposed in all of the Co–Co pairs at 4.84 Å and half at 7.52 Å (0.2 μB on Co)", "energy_meV_per_magnetic_atom": 8.8}]}, "structure": {"cell": {"a": 8.409, "b": 12.485, "c": 4.838}, "sites": [["La", "2a", 0, 0, 0], ["La", "4g", 0.1163, 0.3116, 0], ["La", "4h", 0.194, 0.5661, 0.5], ["Co", "2c", 0, 0.5, 0], ["Sn", "4h", 0.089, 0.8287, 0.5]], "relaxed_in": "r²SCAN", "starting_structure": "a guess, made by putting other elements into another crystal's structure, and relaxing or resizing it with learned potentials"}, "ground_state": {"method": "r²SCAN", "program": "dft", "energy_above_hull_meV_per_atom": 0}, "notes_on_the_results": {"notes": ["By their coarse meshes of k-points, the list's energies can be several meV off.", "Spins are parallel out to 4.84 Å, and opposed in half of the Co–Co pairs at 7.53 Å and in all at 8.41 Å. The spins form (100) layers 4.2 Å apart, two up and two down.", "This is the lowest state found from seven collinear starts. The list's distances and energies, per Co, are from rougher runs with fewer k-points, on the structure relaxed from parallel spins. With the two compared states relaxed and with the full k-points, this state lies 12.0 meV per Co below the state whose large Co spins are parallel. The list leaves out further states, from +10.6 up."]}}